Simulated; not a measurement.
{"series": "Selective deposition: Ru(tmm)(CO)₃ [tricarbonyl(trimethylenemethane)ruthenium] on a layer of each inhibitor on bare CoSi₂(111), ending in a Si–Co–Si trilayer", "what_changes": "the inhibitor", "about": "These values are gathered from the members' own records, and the series may have further members that aren't given here. A pair of members is compared in the methods that have both. The methods disagree on it if two put it in opposite orders, each by more than any stated margin, and it's otherwise too close to tell if one is within that margin. Signs are counted likewise. A percentage is null where the mean size is within the margin. Agreement between methods doesn't show that they're right.", "quantities": [{"quantity": "the whole precursor's adsorption energy on the full layer, in eV", "methods_and_checks": ["Plane-wave PAW DFT on slabs in the DFT code. Learned potentials proposed the structures, r²SCAN+rVV10 converged them, and any other method is a single point on those. Energies have no zero-point terms. Each member has the fastest of its searched reactions, by transition-state theory at 250 °C and 10 Pa, so the sort can change along the series. A product can fall back until its by-product leaves, or until a further step uses it up, which is assumed to take a second. An H atom that splits off an arriving molecule on a metal is assumed not to return. The layer is one packing in a small periodic cell, on an ideal slab, and a missing molecule repeats in every cell. A real layer has a range of gaps, and boundaries and dirt, and can spread aside to make room. A co-reactant can also change it, as by hydrolysing a silane's remaining ligands. So these numbers don't say whether a real film grows. No barrier in a layer has been checked against a measurement. Forty cases on layers were searched again, from another seed and with twice the effort. In r²SCAN+rVV10, 76 bound states moved by 0.06 eV on average (5% of the binding), and three were lower by 0.2 to 0.9 eV. 126 reactions' tops moved by 0.15 eV (13% of their mean distance from the gas's level): 12 were lower by 0.2 to 1.3 eV, and 14 higher by 0.2 to 1.0. So the fastest rate at 250 °C moved over a hundredfold on 17 of 75 faces. Both searches share their potentials and their rules for sites, and can miss the same path. These are calculated steps on ideal slabs, and no forecast of whether or where a film grows, even where the methods agree. A rule that we built on such steps called 22 of 50 published cases of selective deposition rightly (44%), where always saying “no selectivity” gets 25."], "members": [{"member": "BuSH [butanethiol]", "r²SCAN+rVV10": -0.5, "rev-vdW-DF2": -0.39, "optB88-vdW": -0.66}]}, {"quantity": "the energy of the fastest reaction's top on the full layer, from the reactants, in eV", "methods_and_checks": ["Plane-wave PAW DFT on slabs in the DFT code. Learned potentials proposed the structures, r²SCAN+rVV10 converged them, and any other method is a single point on those. Energies have no zero-point terms. Each member has the fastest of its searched reactions, by transition-state theory at 250 °C and 10 Pa, so the sort can change along the series. A product can fall back until its by-product leaves, or until a further step uses it up, which is assumed to take a second. An H atom that splits off an arriving molecule on a metal is assumed not to return. The layer is one packing in a small periodic cell, on an ideal slab, and a missing molecule repeats in every cell. A real layer has a range of gaps, and boundaries and dirt, and can spread aside to make room. A co-reactant can also change it, as by hydrolysing a silane's remaining ligands. So these numbers don't say whether a real film grows. No barrier in a layer has been checked against a measurement. Forty cases on layers were searched again, from another seed and with twice the effort. In r²SCAN+rVV10, 76 bound states moved by 0.06 eV on average (5% of the binding), and three were lower by 0.2 to 0.9 eV. 126 reactions' tops moved by 0.15 eV (13% of their mean distance from the gas's level): 12 were lower by 0.2 to 1.3 eV, and 14 higher by 0.2 to 1.0. So the fastest rate at 250 °C moved over a hundredfold on 17 of 75 faces. Both searches share their potentials and their rules for sites, and can miss the same path. These are calculated steps on ideal slabs, and no forecast of whether or where a film grows, even where the methods agree. A rule that we built on such steps called 22 of 50 published cases of selective deposition rightly (44%), where always saying “no selectivity” gets 25."], "members": [{"member": "BuSH [butanethiol]", "note": "[C₄H₉S]* + Ru(tmm)(CO)₃ → [C₄H₉S]Ru(tmm)(CO)₂* + CO, where the inhibitor's group is in square brackets.", "r²SCAN+rVV10": 2.15, "rev-vdW-DF2": 2.05, "optB88-vdW": 1.55}]}, {"quantity": "the whole precursor's adsorption energy on the layer with one molecule missing, in eV", "methods_and_checks": ["Plane-wave PAW DFT on slabs in the DFT code. Learned potentials proposed the structures, r²SCAN+rVV10 converged them, and any other method is a single point on those. Energies have no zero-point terms. Each member has the fastest of its searched reactions, by transition-state theory at 250 °C and 10 Pa, so the sort can change along the series. A product can fall back until its by-product leaves, or until a further step uses it up, which is assumed to take a second. An H atom that splits off an arriving molecule on a metal is assumed not to return. The layer is one packing in a small periodic cell, on an ideal slab, and a missing molecule repeats in every cell. A real layer has a range of gaps, and boundaries and dirt, and can spread aside to make room. A co-reactant can also change it, as by hydrolysing a silane's remaining ligands. So these numbers don't say whether a real film grows. No barrier in a layer has been checked against a measurement. Forty cases on layers were searched again, from another seed and with twice the effort. In r²SCAN+rVV10, 76 bound states moved by 0.06 eV on average (5% of the binding), and three were lower by 0.2 to 0.9 eV. 126 reactions' tops moved by 0.15 eV (13% of their mean distance from the gas's level): 12 were lower by 0.2 to 1.3 eV, and 14 higher by 0.2 to 1.0. So the fastest rate at 250 °C moved over a hundredfold on 17 of 75 faces. Both searches share their potentials and their rules for sites, and can miss the same path. These are calculated steps on ideal slabs, and no forecast of whether or where a film grows, even where the methods agree. A rule that we built on such steps called 22 of 50 published cases of selective deposition rightly (44%), where always saying “no selectivity” gets 25."], "members": [{"member": "BuSH [butanethiol]", "r²SCAN+rVV10": -0.66, "rev-vdW-DF2": -0.58, "optB88-vdW": -0.86}]}, {"quantity": "the energy of the fastest reaction's top on the layer with one molecule missing, from the reactants, in eV", "methods_and_checks": ["Plane-wave PAW DFT on slabs in the DFT code. Learned potentials proposed the structures, r²SCAN+rVV10 converged them, and any other method is a single point on those. Energies have no zero-point terms. Each member has the fastest of its searched reactions, by transition-state theory at 250 °C and 10 Pa, so the sort can change along the series. A product can fall back until its by-product leaves, or until a further step uses it up, which is assumed to take a second. An H atom that splits off an arriving molecule on a metal is assumed not to return. The layer is one packing in a small periodic cell, on an ideal slab, and a missing molecule repeats in every cell. A real layer has a range of gaps, and boundaries and dirt, and can spread aside to make room. A co-reactant can also change it, as by hydrolysing a silane's remaining ligands. So these numbers don't say whether a real film grows. No barrier in a layer has been checked against a measurement. Forty cases on layers were searched again, from another seed and with twice the effort. In r²SCAN+rVV10, 76 bound states moved by 0.06 eV on average (5% of the binding), and three were lower by 0.2 to 0.9 eV. 126 reactions' tops moved by 0.15 eV (13% of their mean distance from the gas's level): 12 were lower by 0.2 to 1.3 eV, and 14 higher by 0.2 to 1.0. So the fastest rate at 250 °C moved over a hundredfold on 17 of 75 faces. Both searches share their potentials and their rules for sites, and can miss the same path. These are calculated steps on ideal slabs, and no forecast of whether or where a film grows, even where the methods agree. A rule that we built on such steps called 22 of 50 published cases of selective deposition rightly (44%), where always saying “no selectivity” gets 25."], "members": [{"member": "BuSH [butanethiol]", "note": "[C₄H₉S]* + Ru(tmm)(CO)₃ → [C₄H₉S]Ru(tmm)(CO)₂* + CO, where the inhibitor's group is in square brackets.", "r²SCAN+rVV10": 0.56, "rev-vdW-DF2": 0.81, "optB88-vdW": 0.58}]}]}